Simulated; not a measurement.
{"formula": "LaPtZnGe2", "space_group": "P4/nmm", "property": "plasma frequency and Fermi velocity", "method": {"name": "r²SCAN", "program": "The DFT code and BoltzTraP2 26.3.1", "known_error": "In our tests on 28 metals, its plasma frequencies missed the measured ones by 13% in the median and were mostly too high, most of all in the magnets Fe and FeSn, at 1.7 and 2.6 times the measured."}, "notes": ["BoltzTraP2 interpolated the bands from 660 irreducible k-points. The sums over the Fermi surface are at 300 K, without spin–orbit coupling. The plasma frequency is Drude's, unscreened. All electrons are taken to have one mean free path λ, which isn't calculated. Correlations that make electrons heavier are left out."], "values": {"plasma_frequency_eV": 4.45, "rms_fermi_velocity_1e5_m_per_s": 7.11, "resistivity_times_mean_free_path_1e-16_ohm_m2": 19.2, "lowest_plasma_frequency_eV": 2.42, "highest_plasma_frequency_eV": 5.18, "resistivity_times_mean_free_path_along_best_axis_1e-16_ohm_m2": 14.7, "resistivity_times_mean_free_path_along_worst_axis_1e-16_ohm_m2": 50.4}, "structure": {"origin_choice": 2, "cell": {"a": 4.37, "c": 10.335}, "sites": [["La", "2c", 0.25, 0.25, 0.2585], ["Pt", "2c", 0.25, 0.25, 0.6191], ["Zn", "2a", 0.75, 0.25, 0], ["Ge", "2b", 0.75, 0.25, 0.5], ["Ge", "2c", 0.25, 0.25, 0.8604]], "relaxed_in": "r²SCAN", "starting_structure": "a guess, made by putting other elements into another crystal's structure, and relaxing or resizing it with learned potentials"}, "ground_state": {"method": "r²SCAN", "program": "dft", "energy_above_hull_meV_per_atom": 0, "magnetic_order": "none"}, "notes_on_the_results": {"notes": ["The plasma frequency is 5.18 eV in the ab plane and 2.42 along c, with a root mean square of 4.45. On their own k-mesh, these sums have 0.30 states per eV and atom at the Fermi level.", "The resistivity times λ is 14.7 × 10⁻¹⁶ Ω m² in the ab plane and 50.4 along c, with a harmonic mean of 19.2."]}, "run_times": {"this_property": ["r²SCAN single point with band energies (10 atoms, 256 k-points, bands at 50 k-points): 17 s on 4 vCPUs (AMD EPYC).", "r²SCAN single point with band energies, 6 runs (10 atoms, 256 k-points): from 12 s (bands at 115 k-points) to 24 s (bands at 660 k-points) on 16 vCPUs (AMD EPYC), summing to 1.9 min.", "BoltzTraP2, band interpolation and Boltzmann transport, 4 runs (10 atoms, 5 bands): from 5 s (50 irreducible k-points) to 9 s (660 irreducible k-points) on 4 vCPUs (AMD EPYC), summing to 25 s.", "Together these used 32 vCPU-minutes."]}}